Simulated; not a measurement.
{"reaction": "MoOF4 + HCl → Mo(OH)ClF4", "what": "Addition in the gas: the H–Cl bond of HCl adds across Mo=O, with Cl going to Mo.", "about": "One reaction of two uncharged molecules in the gas. The first is a precursor for atomic layer or chemical vapour deposition, a fragment of one or the product of its earlier exchanges, and the other a co-reactant, etchant, by-product or radical that it may meet. Such reactions run where doses overlap, and are only analogues of those on a surface. The reaction was listed by rule, so the same pair may react faster in another way, and its molecules may never have been made. Each is taken as a monomer, though some, such as BH3 and many of Al's, dimerise. Formulas show which atoms are joined, and no multiple bonds.", "method": {"program": "PySCF 2.15.1, in Gaussian basis sets with density fitting. Elements beyond Kr have scalar-relativistic core potentials, and lighter ones no relativity.", "search": "The learned potential OrbMol-v2 searched each molecule's shapes, conformers and spins. It sought the path from random guesses with the bonds half made, and by drawing the free molecules together, and followed each saddle down on both sides. Isomers of one complex are taken to interconvert freely.", "structures": "The lowest few forms of each molecule and the lowest path's saddles were relaxed in ωB97X-D3(BJ), in def2-TZVP with def2-SVP on C and H. So were that path's intermediates, and the reactants' complex and the deepest one where the potential binds them by over 34 kJ/mol, in one whole spin. That functional also gave the harmonic vibrations (by finite differences), the dipoles, the Mayer bond orders and the Hirshfeld charges, whose free atoms are spherical, spin-restricted Hartree–Fock ones.", "energies": "Single points on those structures in def2-TZVPD, with no counterpoise correction. ωB97M-V is the main method, and each molecule has the spin that is lowest in it. Open shells are unrestricted, and so is a singlet saddle, pair's complex or molecule with a partly filled d shell, where ωB97X-D3(BJ) finds that lower. Those states were tested for stability only in that functional, from which the others start. The d⁰ molecules of Cr, Ru and Os were tested too, unless a doubt says otherwise, but are taken as open shells only where all four functionals prefer that by 8 kJ/mol or more, since exact exchange favours it. Other singlet molecules are restricted and untested. r²SCAN has no exact exchange, and usually puts barriers too low. Spin–orbit coupling is left out, but for the levels of free O, OH and halogen atoms, which are from separate first-order PBE0 runs in our DFT code.", "CCSD(T)": "On restricted Hartree–Fock orbitals with a frozen core, in def2-TZVPP, plus MP2's change on going to def2-QZVPP. It isn't extrapolated to a complete basis. Transition metals' outer s and p shells, and the d shells of Ga to Br and In to I, are correlated in these valence bases with no counterpoise correction, which overbinds their saddles and complexes (by up to 26 kJ/mol, or 39%, in a few tests in MP2).", "thermal_terms": "Ideal gases at 1 bar, of rigid rotors with unscaled harmonic vibrations, each in one conformer. The entropy of modes under about 100 cm⁻¹ is damped by Grimme's formula. All the methods share these terms.", "rates": "Transition-state theory from the free reactants over each saddle, with Eckart's tunnelling. That is in series with their meeting, as hard spheres 5 Å across, and with the products' parting, by detailed balance with such a meeting (or for a single product, with its falling apart at kT/h). They're forward rates, in the limit of high pressure, with any complex in a steady state. An error of 10 kJ/mol changes one eightfold at 300 °C. The shared entropies' error can be tenfold too, and isn't in the spread."}, "known_errors": ["Against measurements on small molecules, ωB97M-V missed three of our five marks. Its reaction enthalpies are off by 7 kJ/mol on average (8%) in 27 cases with no transition metal, which passed, and by 20 (24%) in 14 with one, which missed. Its 16 rates of abstraction are off threefold on average, which passed. Its 12 other rates are off twentyfold, and their changes between like cases by 106%, which missed. The worst are its only two of transition metals: Ti(NMe2)4 with NH3 is ten million times too slow, for no known reason, and Fe(CO)4 with H2, which changes spin, 20,000 times too fast. Its 20 activation energies are off by 7 kJ/mol (42%), which missed. In that order CCSD(T), which lacks that Ti case, is off by 6%, 16%, elevenfold, eightfold and 21%. Four more cases have no calculated rate. Nearly all the rates are of silanes and germanes, and none is of Mo, W, Ru, Rh or Ir, nor of an exchange between centres, a silylation, an addition to an oxo or a transfer of O.", "In 47 random cases with a rate, most of them small, a separate search from other random starts gave one over ten times higher in 1 (2%), by 300,000 times, and over ten times lower in 2.", "DFT refines only the potential's lowest saddle for a stage, unless that fails. "], "molecules": {"MoOF4": {"spin": "singlet", "charges_e": ["Mo +1.13"], "dipole_D": 0.24, "symmetry_number": 4}, "HCl": {"spin": "singlet", "reacting_bonds": ["H–Cl 1.28 Å, order 0.99"], "dipole_D": 1.26, "symmetry_number": 1}, "Mo(OH)ClF4": {"spin": "singlet", "reacting_bonds": ["Mo–Cl 2.30 Å, order 1.09", "H–O 0.97 Å, order 0.93"], "charges_e": ["Mo +1.05"], "dipole_D": 3.25, "symmetry_number": 1}}, "the_parted_bond_in_the_product": "H–Cl 2.84 Å, order 0.00", "reaction_enthalpy_at_298_K_kJ_mol": {"ωB97M-V": 67.8, "PW6B95-D3(BJ)": 55.9, "PBE0-D3(BJ)": 52.8, "r²SCAN-D4": 34.8, "CCSD(T)": 83.8, "range": "49.0 kJ/mol, 83% of their mean size", "signs": "agree"}, "of_which_zero_point_kJ_mol": 11.9, "reaction_entropy_at_298_K_J_mol_K": -128.4, "ωB97M-V_reaction_free_energy_at_1_bar_kJ_mol": {"100 °C": 115.9, "200 °C": 128.8, "300 °C": 141.6, "400 °C": 154.3}, "paths": [{"whole_spin": "singlet", "tries": 192, "path": "The lowest found. A lower one may exist.", "stages": [{"saddle_between": "the reactants' complex and the product, by descents in DFT", "imaginary_mode_cm-1": "1299i", "enthalpy_over_the_free_reactants_at_298_K_kJ_mol": {"ωB97M-V": 114.6, "PW6B95-D3(BJ)": 106.1, "PBE0-D3(BJ)": 96.8, "r²SCAN-D4": 79.8, "CCSD(T)": 120.7, "range": "40.9 kJ/mol, 39% of their mean size", "signs": "agree"}, "of_which_zero_point_kJ_mol": 0.1, "entropy_at_298_K_J_mol_K": -140.4, "parting": ["H–Cl 1.56 Å, order 0.48"], "forming": ["Mo–Cl 2.57 Å, order 0.69", "H–O 1.21 Å, order 0.43"], "charge_on_the_first_reactants_atoms_e": 0.0, "structure_Å": "Mo 0.00 0.00 0.00; F -1.56 -0.87 -0.41; F 1.67 0.73 0.14; F 0.23 0.17 -1.81; F 0.72 -1.60 0.45; O -0.60 0.69 1.48; Cl -1.06 2.30 -0.46; H -1.02 1.71 0.98"}]}], "rates": {"°C": [100, 200, 300, 400], "log10_rate_constant_cm3_per_molecule_and_s": {"ωB97M-V": [-29.3, -25.9, -23.7, -22.0], "PW6B95-D3(BJ)": [-28.1, -25.0, -22.9, -21.4], "PBE0-D3(BJ)": [-26.8, -23.9, -22.0, -20.7], "r²SCAN-D4": [-24.4, -22.1, -20.5, -19.3], "CCSD(T)": [-30.1, -26.6, -24.2, -22.5], "range": [5.7, 4.5, 3.7, 3.2]}, "ωB97M-V_log10_chance_per_collision": [-19.9, -16.6, -14.4, -12.8], "ωB97M-V_limited_at_300_°C_by": "a saddle", "ωB97M-V_tunnelling_factor_at_the_highest_saddle": [3.4, 2.1, 1.6, 1.4]}, "doubts": ["A single product has to lose its energy in collisions, so at a reactor's low pressure the rate can be far lower, or the product may fall apart in another way."], "run_times": ["search over shapes, conformers and spins, with the learned potential OrbMol-v2, 3 runs (2 to 8 atoms): 10 to 28 s each on 4 vCPUs (AMD EPYC).", "ωB97X-D3(BJ) relaxations and vibrations, and single points in four functionals, in PySCF, 2 runs (6 to 8 atoms): 175 to 874 s each on 8 vCPUs (AMD EPYC).", "ωB97X-D3(BJ) relaxations and vibrations, and single points in four functionals, in PySCF (2 atoms): 8 s on 4 vCPUs (AMD EPYC).", "search for a reaction's path, with the learned potential OrbMol-v2, 2 runs (8 atoms): 143 to 202 s each on 16 vCPUs (AMD EPYC).", "ωB97X-D3(BJ) saddle search and vibrations, and single points in four functionals, in PySCF (8 atoms): 1,032 s on 8 vCPUs (Intel Xeon).", "CCSD(T) in a triple-zeta basis, and MP2 in that and a quadruple-zeta one, in PySCF, 2 runs (8 atoms): 905 to 972 s each on 16 vCPUs (AMD EPYC).", "CCSD(T) in a triple-zeta basis, and MP2 in that and a quadruple-zeta one, in PySCF (6 atoms): 485 s on 8 vCPUs (AMD EPYC).", "CCSD(T) in a triple-zeta basis, and MP2 in that and a quadruple-zeta one, in PySCF (2 atoms): 4 s on 4 vCPUs (AMD EPYC)."]}